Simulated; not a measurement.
{"property": "how strain changes a point defect's energies", "host": "wurtzite AlN", "formula": "AlN", "defect": "Co on a site of Al", "symbol": "Co_Al", "method": "Plane-wave PAW DFT, in a supercell of 300 sites with one k-point at Γ, Gaussian smearing of 0.01 eV and no symmetry, at 0 K and without vibrations, dispersion or spin–orbit coupling. Each charge starts from its own lowest site, structure and spin, which a search of many sites, rebonded shapes and random moves had found in r²SCAN and HSE06, without strain. HSE06 relaxed the atoms to 0.005 eV/Å without strain, and to 0.01 at each strain of the series. DD-r²SCAN and r²SCAN each moved the atoms again, without strain. Each method has its own lattice and elastic constants, and its cutoff's middle is 510 eV in HSE06, 570 eV in DD-r²SCAN and 570 eV in r²SCAN. DD-r²SCAN is a dielectric-dependent global hybrid on r²SCAN, whose 23.6% of exact exchange is the inverse of r²SCAN's optical permittivity. G₀W₀ gives only the slope of the host's gap, on r²SCAN's orbitals and lattice and among 6×6×2 k-points, and warned that its gap or screening isn't converged. Each relaxed cell was searched for lower electronic states, with an open shell's net spin held. A strained one starts from the unstrained structure and magnetic order, so another form may come lower under strain. Dipoles come from the stress less the perfect supercell's, averaged over the defect's own symmetry. Charged formation energies have Kumagai and Oba's correction, with r²SCAN's static permittivity and its slope in the strain. Their dipoles take the band edge's own slope, in place of the program's estimated offset.", "known_error": "Against measurements, and as a share of their mean size, HSE06 missed the volumes of 12 dopants in Si, Ge, GaAs and diamond by 20% on average, the pressure shifts of 16 levels in Si, Ge, GaAs and InP by 19%, and the traceless dipoles of 6 defects in Si and diamond by 26%, with every clear sign right. Most of those levels' shifts are largely the band's own. No other host was checked, and so no oxide or nitride.", "definitions": "Strain and stress are positive in tension. The conventional cell's a lies along x and its b in the plane of x and y, and tensors are listed as xx, yy, zz, yz, xz and xy. The elastic dipole is minus the formation energy's slope in the strain, with the atoms' chemical potentials fixed. The relaxation volume is that energy's slope in the pressure, where 1 Å³ is 6.24 meV/GPa. It's the crystal's change of volume at a fixed number of sites. An atom's listed neighbours are only its nearest, and may leave out bonds that are over about a tenth longer. A charged defect's values depend on where its electrons go, and have the Fermi level tied to the valence band's top unless they name the conduction band. Where a strain splits either edge, dipoles and slopes take its mean, while the series takes the highest valence state and the lowest conduction one. Under biaxial strain the crystal is a film on the named plane with a free face, and under uniaxial stress a bar along the named direction with free sides, both by linear elasticity. Slopes are for the printed orientation under each equivalent plane or direction. The series takes at each sign the one that lowers the energy most, as if the defect could turn. Each charge is oriented and turned by itself, so the difference of two charges' printed slopes needn't be a level's. The values hold only for the printed form and its copies under the host's symmetry. Any form on an unlike site or along an unlike bond (basal instead of along c, or the reverse) wasn't strained, though it can lie close in energy and have slopes of the other sign.", "notes": ["By the search it can also take the charge -2, at which it wasn't strained."], "host_crystal": {"space_group": "P6_3mc", "a_b_c_Å": {"HSE06": [3.105, 3.105, 4.968], "DD-r²SCAN": [3.094, 3.094, 4.951], "r²SCAN": [3.107, 3.107, 4.979]}, "volume_per_atom_Å3": {"HSE06": 10.37, "DD-r²SCAN": 10.26, "r²SCAN": 10.41}, "bulk_modulus_GPa": {"HSE06": 212, "DD-r²SCAN": 220, "r²SCAN": 210}, "elastic_constants_in_HSE06_GPa": {"C11": 406, "C12": 140, "C13": 110, "C33": 381, "C44": 123, "C66": 133}, "band_gap_eV": {"HSE06": 5.62, "DD-r²SCAN": 6.79, "r²SCAN": 4.91}, "gap_under_pressure_meV_per_GPa": {"HSE06": 43.7, "DD-r²SCAN": 43.8, "r²SCAN": 42.1, "G₀W₀": 47.5}, "dipole_to_add_per_unit_charge_for_the_conduction_band_in_HSE06_eV": [12.2, 12.2, 4.4, 0.0, 0.0, 0.0]}, "states": [{"charge": 1, "net_spin_μB": 5, "structure_in_HSE06": {"point_group_within_0.04_Å": "3m", "in_words": "One Co has 4 N at 1.89 Å, and lies on a site of Al, which in the perfect crystal has 4 neighbours at a mean 1.89 Å. The largest moments, in μB, are 3.18 on Co, 0.34 on N, 0.33 on N and 0.33 on N.", "nearest_atoms_Å": ["Co 0.00 0.00 0.00", "N 1.55 -0.90 -0.59", "N -1.55 -0.90 -0.59", "N 0.00 1.79 -0.59", "N 0.00 0.00 1.89"]}, "Bader_charges_and_volumes_in_HSE06": "Co +1.52 e and 8.8 Å³; the perfect host's Al +2.48 e and 3.7 Å³; the perfect host's N -2.48 e and 17.0 Å³", "elastic_dipole_eV": {"HSE06": [-1.8, -1.8, 7.1, 0.0, 0.0, 0.0], "DD-r²SCAN": [-1.8, -1.8, 7.3, 0.0, 0.0, 0.0], "r²SCAN": [-1.6, -1.6, 7.4, 0.0, 0.0, 0.0]}, "relaxation_volume_Å3": {"HSE06": 1.2, "DD-r²SCAN": 1.2, "r²SCAN": 1.3}, "relaxation_volume_with_the_Fermi_level_at_the_conduction_band_Å3": {"HSE06": 8.2, "DD-r²SCAN": 8.2, "r²SCAN": 8.1}, "slopes_of_the_formation_energy": {"meV_per_%_of_biaxial_strain": {"(0 0 1)": {"HSE06": 77, "DD-r²SCAN": 77, "r²SCAN": 73}}, "meV_per_%_of_strain_under_uniaxial_stress": {"[1 0 0], [1 1 0], [0 1 0]": {"HSE06": 27, "DD-r²SCAN": 28, "r²SCAN": 26}}}}, {"charge": 0, "net_spin_μB": 4, "structure_in_HSE06": {"point_group_within_0.04_Å": "m", "in_words": "One Co has 4 N at 1.92 to 1.96 Å, and lies on a site of Al, which in the perfect crystal has 4 neighbours at a mean 1.89 Å. The largest moments, in μB, are 3.00 on Co, 0.18 on N, 0.17 on N and 0.17 on N.", "nearest_atoms_Å": ["Co 0.00 0.00 0.00", "N 0.00 1.84 -0.57", "N 1.59 -0.94 -0.59", "N -1.59 -0.94 -0.59", "N 0.00 0.00 1.96"]}, "Bader_charges_and_volumes_in_HSE06": "Co +1.43 e and 9.2 Å³", "elastic_dipole_eV": {"HSE06": [2.0, 3.1, 2.3, 0.4, 0.0, 0.0], "DD-r²SCAN": [2.1, 3.4, 2.4, 0.5, 0.0, 0.0], "r²SCAN": [1.9, 3.0, 2.3, 0.4, 0.0, 0.0]}, "relaxation_volume_Å3": {"HSE06": 1.9, "DD-r²SCAN": 1.9, "r²SCAN": 1.8}, "slopes_of_the_formation_energy": {"meV_per_%_of_biaxial_strain": {"(0 0 1)": {"HSE06": -38, "DD-r²SCAN": -42, "r²SCAN": -36}}, "meV_per_%_of_strain_under_uniaxial_stress": {"[1 0 0]": {"HSE06": -6, "DD-r²SCAN": -7, "r²SCAN": -5}, "[1 1 0], [0 1 0]": {"HSE06": -17, "DD-r²SCAN": -19, "r²SCAN": -16}}}}, {"charge": -1, "net_spin_μB": 3, "structure_in_HSE06": {"point_group_within_0.04_Å": "3m", "in_words": "One Co has 4 N at 2.01 to 2.03 Å, and lies on a site of Al, which in the perfect crystal has 4 neighbours at a mean 1.89 Å. The largest moments, in μB, are 2.58 on Co.", "nearest_atoms_Å": ["Co 0.00 0.00 0.00", "N 1.66 -0.95 -0.64", "N -1.66 -0.95 -0.64", "N 0.00 1.91 -0.64", "N 0.00 0.00 2.03"]}, "Bader_charges_and_volumes_in_HSE06": "Co +1.13 e and 10.3 Å³", "elastic_dipole_eV": {"HSE06": [9.3, 9.3, -0.4, 0.0, 0.0, 0.0], "DD-r²SCAN": [9.8, 9.8, -0.2, 0.0, 0.0, 0.0], "r²SCAN": [8.4, 8.4, -1.1, 0.0, 0.0, 0.0]}, "relaxation_volume_Å3": {"HSE06": 4.2, "DD-r²SCAN": 4.4, "r²SCAN": 3.7}, "relaxation_volume_with_the_Fermi_level_at_the_conduction_band_Å3": {"HSE06": -2.7, "DD-r²SCAN": -2.6, "r²SCAN": -3.0}, "slopes_of_the_formation_energy": {"meV_per_%_of_biaxial_strain": {"(0 0 1)": {"HSE06": -188, "DD-r²SCAN": -198, "r²SCAN": -175}}, "meV_per_%_of_strain_under_uniaxial_stress": {"[1 0 0], [1 1 0], [0 1 0]": {"HSE06": -67, "DD-r²SCAN": -71, "r²SCAN": -62}}}}], "levels": [{"transition": "(+1/0)", "above_the_valence_band_eV": {"HSE06": 0.56, "DD-r²SCAN": 0.99, "r²SCAN": 0.56}, "growth_of_its_distance_from_the_valence_band_meV_per_GPa": {"HSE06": 4, "DD-r²SCAN": 5, "r²SCAN": 3}, "growth_of_its_distance_from_the_conduction_band_meV_per_GPa": {"HSE06": 39, "DD-r²SCAN": 39, "r²SCAN": 39}}, {"transition": "(0/-1)", "above_the_valence_band_eV": {"HSE06": 2.11, "DD-r²SCAN": 2.55, "r²SCAN": 1.87}, "growth_of_its_distance_from_the_valence_band_meV_per_GPa": {"HSE06": 15, "DD-r²SCAN": 15, "r²SCAN": 12}, "growth_of_its_distance_from_the_conduction_band_meV_per_GPa": {"HSE06": 29, "DD-r²SCAN": 28, "r²SCAN": 30}}], "agreement_of_the_methods": "Each of the defect's volumes and slopes has 3 methods. Of the 15 that aren't close to zero, they agree on every sign, and their range is a median 12% of the largest size. They agree on the order of the charges' volumes.", "series_in_HSE06": {"hydrostatic_pressure": {"volume_change_%": [-1.5, 0.0, 1.5], "pressure_GPa": [3.27, 0.0, -3.08], "band_gap_eV": [5.761, 5.623, 5.485], "charge_+1": {"change_in_formation_energy_meV": [24, 0, -23], "the_same_at_the_conduction_band_meV": [162, 0, -160], "mean_distance_from_Co_to_its_4_nearest_N_Å": [1.881, 1.89, 1.899]}, "charge_0": {"change_in_formation_energy_meV": [38, 0, -36], "mean_distance_from_Co_to_its_4_nearest_N_Å": [1.93, 1.94, 1.95]}, "charge_-1": {"change_in_formation_energy_meV": [83, 0, -83], "mean_distance_from_Co_to_its_4_nearest_N_Å": [2.007, 2.018, 2.029]}, "(+1/0)_above_the_valence_band_eV": [0.578, 0.564, 0.55], "(0/-1)_above_the_valence_band_eV": [2.157, 2.111, 2.065]}, "biaxial_strain_on_(0 0 1)": {"strain_%": [-2.0, -1.0, 0.0, 1.0, 2.0], "stress_GPa": [-10.51, -5.05, 0.0, 4.65, 8.92], "volume_change_per_unit_strain": 1.42, "band_gap_eV": [6.014, 5.84, 5.623, 5.405, 5.189], "rise_of_the_valence_top_beyond_its_mean_slope_meV": [28, -2, 0, -4, -15], "charge_+1": {"change_in_formation_energy_meV": [-142, -83, 0, 70, 126], "the_same_at_the_conduction_band_meV": [249, 134, 0, -148, -307], "mean_distance_from_Co_to_its_4_nearest_N_Å": [1.872, 1.881, 1.89, 1.899, 1.909]}, "charge_0": {"change_in_formation_energy_meV": [66, 36, 0, -40, -83], "mean_distance_from_Co_to_its_4_nearest_N_Å": [1.92, 1.93, 1.94, 1.95, 1.961]}, "charge_-1": {"change_in_formation_energy_meV": [335, 187, 0, -186, -371], "mean_distance_from_Co_to_its_4_nearest_N_Å": [1.994, 2.006, 2.018, 2.031, 2.044]}, "(+1/0)_above_the_valence_band_eV": [0.772, 0.683, 0.564, 0.455, 0.355], "(0/-1)_above_the_valence_band_eV": [2.38, 2.263, 2.111, 1.965, 1.823]}, "uniaxial_stress_along_[1 0 0]_unless_another_is_named": {"strain_%": [-1.0, 0.0, 1.0], "stress_GPa": [-3.53, 0.0, 3.35], "volume_change_per_unit_strain": 0.51, "band_gap_eV": [5.698, 5.623, 5.544], "charge_+1": {"change_in_formation_energy_meV": [-29, 0, 25], "the_same_at_the_conduction_band_meV": [46, 0, -54], "mean_distance_from_Co_to_its_4_nearest_N_Å": [1.887, 1.89, 1.893]}, "charge_0": {"direction": ["[1 0 0]", null, "[1 1 0]"], "change_in_formation_energy_meV": [5, 0, -19], "mean_distance_from_Co_to_its_4_nearest_N_Å": [1.937, 1.94, 1.944]}, "charge_-1": {"change_in_formation_energy_meV": [65, 0, -68], "mean_distance_from_Co_to_its_4_nearest_N_Å": [2.014, 2.018, 2.023]}, "(+1/0)_above_the_valence_band_eV": [0.598, 0.564, 0.52], "(0/-1)_above_the_valence_band_eV": [2.172, 2.111, 2.062]}}, "run_times": ["HSE06 relaxation and search for lower states of the perfect supercell, in the DFT code (300 atoms): 30 s on one H100.", "HSE06 relaxation and search for lower states, in the DFT code (300 atoms): 35 s on one H100.", "HSE06 relaxations and searches for lower states under strain of the perfect supercell, in the DFT code, 4 runs (300 atoms): 50 to 97 s each on one H200.", "HSE06 relaxations and searches for lower states under strain, in the DFT code, 3 runs (300 atoms): 200 to 437 s each on one H200.", "HSE06 relaxation and search for lower states, in the DFT code, 2 runs (300 atoms): 47 to 76 s each on one H200.", "DD-r²SCAN relaxation and search for lower states of the perfect supercell, in the DFT code (300 atoms): 43 s on one H200.", "DD-r²SCAN relaxation and search for lower states, in the DFT code, 3 runs (300 atoms): 52 to 64 s each on one H200.", "r²SCAN relaxation and search for lower states of the perfect supercell, in the DFT code (300 atoms): 66 s on 16 vCPUs (AMD EPYC).", "r²SCAN relaxation and search for lower states, in the DFT code, 3 runs (300 atoms): 136 to 368 s each on 16 vCPUs (AMD EPYC)."]}